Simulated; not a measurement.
{"material": "Fm-3m ScAs(100) on Pnma YScO₃(001)", "family": "metals on semiconductors and insulators", "design": {"substrate": "YScO3", "film": "ScAs", "fit": 1}, "method": "One abrupt interface between two stoichiometric slabs in vacuum, at 0 K, with the film strained to the substrate. Indices are on the axes of each space group's standard setting. Each crystal was relaxed beforehand in r²SCAN+rVV10 in VASP. The learned potential PET-MAD ranked its faces and endings, and with D3 chose the arrangement, and but for magnetic metals and some other magnets set the film's thinning and inner displacements and each slab's far face, which DFT holds as they are. r²SCAN+rVV10 in our DFT code (PAW, 480 eV, dipole correction) relaxed up to 6 Å on each side of the interface, and the same atoms of each slab alone, for up to three pairs of endings. The values are those of the pair with the highest work of separation less the cost of its two cuts, which is the potential's less what the bare slabs gain in DFT. Band edges are those of the unstrained bulk crystals in HSE06, plus any spin–orbit shift from r²SCAN in VASP, lined up by the atoms' potentials in each slab's middle, and followed to the interface along any field there.", "check_against_measurements": {"summary": "The barriers were compared with published measurements on 249 pairs, whatever face was measured and with a pair's two barriers related by its measured gap, and were 0.45 eV off for electrons and 0.53 for holes (root mean square), with the largest misses on wide gaps. Their differences between two substrates under one metal beat predicting none, though for electrons only narrowly without the gaps of over 5 eV, but those between two metals on one substrate didn't: they were 0.44 eV off against 0.38, though 70% of those measured at 0.2 eV or more had the right sign. The works were compared with those of 62 pairs, mostly from liquid drops on ceramics or glass and then raised by 28% (the median by which the solid metals' calculated surface energies exceed their liquids' measured surface tensions), and were 0.76 J/m² too high on average, most of all on nitrides, SiC and diamond, and their differences were worse than predicting none (1.04 against 0.54 J/m²). The dipole is unchecked. Where two metals' barriers were calculated to differ by 0.65 eV or more, the measured difference was typically a third of that, so a ranking of metals is the calculation's, and may not hold in real contacts. The 25 electron barriers that were calculated at 0.6 eV or less, with 1.5 eV or more for holes, were 0.5 eV too low on average. About a fifth of the library was added after this comparison: most of its magnets, ordered alloys and semimetals, every crystal of over 24 atoms, and those with Pr, Nd or a noble gas. Eleven electron barriers with those metals, seven of them Cr's, were then 0.77 eV off, or 0.43 without Cr on BN, which was 2.2 eV too low. Three more were stopped unfinished.", "properties": {"electron barrier": {"bar": "missed, with an error in a change of substrate of 0.63 eV, against a bar of 0.40 and 1.31 for predicting no change", "least_change_taken_as_resolved": "0.65 eV"}, "hole barrier": {"bar": "missed, with an error in a change of substrate of 0.80 eV, against a bar of 0.40 and 1.71 for predicting no change", "least_change_taken_as_resolved": "0.8 eV"}}, "failed": {"a barrier's change between two metals on one substrate": "an error of 0.44 eV, against a bar of 0.40 and 0.38 for predicting no change", "work of separation": "an error in a change of 1.04 J/m², against a bar of 0.45 and 0.54 for predicting no change"}}, "known_limit": "Against measurements of liquid metals on crystals with a gap, this method's works of separation did worse than predicting no change. They are those of ideal, clean faces, and can be many times the measured ones, above all on diamond, SiC and nitrides.", "warnings": ["Nothing tests how far the two crystals would react in time, or whether this interface could be grown. Other faces, endings or oxygen contents can give very different values."], "caution": "Some of these results are doubtful; see the notes after them.", "substrate": {"formula": "YScO3", "space_group": "Pnma", "lattice_lengths_A": [5.715, 7.888, 5.417], "face": "(001)", "cells_in_the_ending": 1, "outer_planes_before_relaxing": "O₂, O at 0.3 Å, Y₂Sc₂ at 1.0 Å, O at 1.7 Å", "on_the_relaxed_bare_face": "each element's outermost atom lies at a depth of 0.0 Å for O, 0.5 Å for Y and 0.8 Å for Sc", "hse06_gap_eV": 6.3, "r2scan_rvv10_gap_without_spin_orbit_coupling_eV": 5.03, "spin_orbit_coupling_included": true, "bare_ionisation_energy_eV": 6.75, "bare_electron_affinity_eV": 0.45}, "film": {"formula": "ScAs", "space_group": "Fm-3m", "lattice_lengths_A": [5.47, 5.47, 5.47], "face": "(100)", "cells_in_the_ending": 1, "outer_planes_before_relaxing": "ScAs, ScAs at 2.7 Å", "on_the_relaxed_bare_face": "each element's outermost atom lies at a depth of 0.0 Å for As and 0.2 Å for Sc", "note": "The lattice lengths are the unstrained crystal's, and the bare levels the strained film's.", "bare_work_function_eV": 4.34}, "fit": "6 cells of ScAs(100) on 2 of YScO₃(001), with [011] along [010], in 90.2 Å² and 200 atoms; the film is strained by +2.0% and −1.5% in the plane and +0.1% along its normal", "values": {"electron_barrier_eV": 3.24, "hole_barrier_eV": 3.07, "work_of_separation_J_per_m2": 1.36, "shortest_distance_across_A": 2.03, "interface_dipole_eV": 0.66}, "standard_errors": {}, "definitions": {"electron_barrier_eV": "The substrate's conduction edge less the Fermi level.", "hole_barrier_eV": "The Fermi level less the substrate's valence edge.", "work_of_separation_J_per_m2": "The energy to part the interface into two relaxed slabs, with the film still strained.", "shortest_distance_across_A": "The shortest distance between an atom of the substrate and one of the film.", "interface_dipole_eV": "How far joining raises the film's levels against the substrate's, from where a common vacuum level puts them."}, "search": ["the learned potential PET-MAD, with D3's dispersion, relaxed 32 placings, and has a work of separation of 1.51 J/m² for this one", "YScO₃ ends, before relaxing and in one cell of its face, in O₂, O at 0.3 Å, Y₂Sc₂ at 1.0 Å, O at 1.7 Å", "ScAs ends, before relaxing and in one cell of its face, in ScAs, ScAs at 2.7 Å"], "other_endings": [], "bonding": "shortest distance across 2.03 Å (Sc–O, the film's atom first); contacts within 1.17 times their covalent radii and 0.7 Å of both atoms' shortest: Sc–O 4.4 per nm² at 2.03–2.06 Å, As–Y 5.5 per nm² at 2.88–3.50 Å, Sc–Sc 2.2 per nm² at 3.73 Å", "structure": {"cell_A": [[0.0, 7.888, 0.0], [-11.43, 0.0, 0.0], [0.0, 0.0, 44.8]], "symbols": "O O O Y Sc Sc Y O O O O O O Y Sc Sc Y O O O O O O Y Sc Sc Y O O O O O O Y Sc Sc Y O O O O O O Y Sc Sc Y O O O O O O Y Sc Sc Y O O O O O O Y Sc Sc Y O O O O O O Y Sc Sc Y O O O O O O Y Sc Sc Y O O O O O O Y Sc Sc Y O O O O O O Y Sc Sc Y O O O O O O Y Sc Sc Y O O O O O O Y Sc Sc Y O O O O O O Y Sc Sc Y O O O Sc As Sc As Sc As Sc As Sc As Sc As Sc As Sc As Sc As Sc As Sc As Sc As Sc As Sc As Sc As Sc As Sc As Sc As Sc As Sc As Sc As Sc As Sc As Sc As Sc As Sc As Sc As Sc As Sc As Sc As", "substrate_atoms": 140, "positions_from_the_learned_potential_A": [[-3.63, 3.76, 6.85], [-3.62, 0.18, 6.85], [-5.39, 5.92, 7.12], [-2.64, 1.97, 7.59], [-5.49, 7.85, 7.64], [-5.49, 3.98, 7.63], [-3.11, 5.92, 7.62], [-0.37, 1.97, 7.89], [-1.65, 4.49, 8.71], [-1.65, 7.34, 8.71], [-4.63, 4.36, 9.4], [-4.63, 7.46, 9.4], [-3.18, 1.97, 9.66], [-0.36, 5.91, 10.18], [-2.81, 7.87, 10.34], [-2.81, 3.96, 10.34], [-5.33, 1.97, 10.45], [-2.52, 5.92, 11.04], [-1.1, 3.38, 11.38], [-1.1, 0.57, 11.38], [-3.96, 3.41, 12.01], [-3.96, 0.53, 12.01], [-5.39, 5.92, 12.34], [-2.49, 1.97, 12.94], [-5.71, 0.0, 13.04], [-5.71, 3.94, 13.04], [-3.22, 5.92, 13.14], [-0.33, 1.97, 13.74], [-1.76, 4.48, 14.06], [-1.76, 7.36, 14.06], [-4.61, 4.48, 14.72], [-4.61, 7.36, 14.72], [-3.18, 1.97, 15.05], [-0.36, 5.92, 15.64], [-2.86, 0.0, 15.75], [-2.86, 3.94, 15.75], [-5.35, 1.97, 15.85], [-2.53, 5.92, 16.45], [-1.1, 3.41, 16.77], [-1.1, 0.53, 16.77], [-3.96, 3.41, 17.43], [-3.96, 0.53, 17.43], [-5.39, 5.92, 17.75], [-2.49, 1.97, 18.35], [-5.71, 0.0, 18.46], [-5.71, 3.94, 18.46], [-3.22, 5.92, 18.56], [-0.33, 1.97, 19.16], [-1.76, 4.48, 19.48], [-1.76, 7.36, 19.48], [-4.53, 4.5, 20.08], [-4.54, 7.34, 20.08], [-3.13, 1.97, 20.5], [-0.35, 5.92, 21.07], [-2.85, 7.88, 21.13], [-2.85, 3.95, 21.13], [-5.36, 1.97, 21.29], [-2.55, 5.92, 21.84], [-0.88, 3.79, 21.98], [-0.88, 0.15, 21.98], [-3.93, 3.42, 22.85], [-3.93, 0.53, 22.84], [-5.31, 5.92, 23.22], [-2.78, 1.97, 24.12], [-5.76, 0.01, 23.66], [-5.76, 3.93, 23.66], [-3.17, 5.91, 23.88], [-0.56, 1.97, 23.8], [-2.16, 4.13, 24.8], [-2.16, 7.69, 24.79], [-9.34, 3.76, 6.85], [-9.34, 0.18, 6.85], [-11.1, 5.92, 7.12], [-8.35, 1.97, 7.59], [-11.21, 7.85, 7.64], [-11.21, 3.98, 7.63], [-8.82, 5.92, 7.62], [-6.08, 1.97, 7.89], [-7.37, 4.49, 8.71], [-7.36, 7.34, 8.71], [-10.35, 4.36, 9.4], [-10.34, 7.46, 9.4], [-8.9, 1.97, 9.66], [-6.07, 5.91, 10.18], [-8.53, 7.87, 10.34], [-8.53, 3.96, 10.34], [-11.05, 1.97, 10.45], [-8.23, 5.92, 11.04], [-6.82, 3.38, 11.38], [-6.82, 0.57, 11.38], [-9.67, 3.41, 12.01], [-9.67, 0.53, 12.01], [-11.1, 5.92, 12.34], [-8.21, 1.97, 12.94], [0.0, 0.0, 13.04], [0.0, 3.94, 13.04], [-8.94, 5.92, 13.14], [-6.04, 1.97, 13.74], [-7.47, 4.48, 14.06], [-7.47, 7.36, 14.06], [-10.33, 4.48, 14.72], [-10.33, 7.36, 14.72], [-8.9, 1.97, 15.05], [-6.08, 5.92, 15.64], [-8.57, 0.0, 15.75], [-8.57, 3.94, 15.75], [-11.07, 1.97, 15.85], [-8.25, 5.92, 16.45], [-6.82, 3.41, 16.77], [-6.82, 0.53, 16.77], [-9.67, 3.41, 17.43], [-9.67, 0.53, 17.43], [-11.1, 5.92, 17.75], [-8.21, 1.97, 18.35], [0.0, 0.0, 18.46], [0.0, 3.94, 18.46], [-8.94, 5.92, 18.56], [-6.04, 1.97, 19.16], [-7.47, 4.48, 19.48], [-7.47, 7.36, 19.48], [-10.26, 4.49, 20.12], [-10.26, 7.34, 20.12], [-8.93, 1.97, 20.62], [-6.08, 5.91, 21.0], [-8.58, 7.88, 21.2], [-8.58, 3.96, 21.2], [-11.15, 1.97, 21.32], [-8.3, 5.92, 21.92], [-6.63, 3.76, 21.89], [-6.63, 0.18, 21.9], [-9.61, 3.54, 23.14], [-9.6, 0.4, 23.15], [-11.07, 5.91, 23.52], [-8.35, 1.97, 24.17], [-0.2, 0.0, 23.83], [-0.19, 3.94, 23.83], [-8.79, 5.92, 24.0], [-6.23, 1.97, 23.73], [-7.38, 4.21, 24.86], [-7.37, 7.61, 24.86], [-6.56, 3.94, 37.77], [-4.65, 5.91, 37.95], [-4.65, 5.91, 35.15], [-6.56, 3.94, 35.13], [-6.56, 3.93, 32.42], [-4.65, 5.91, 32.42], [-4.66, 5.91, 29.58], [-6.53, 3.93, 29.61], [-6.74, 4.02, 26.77], [-4.67, 5.91, 26.62], [-2.75, 3.94, 37.77], [-0.84, 5.91, 37.95], [-0.84, 5.91, 35.15], [-2.75, 3.94, 35.13], [-2.75, 3.93, 32.42], [-0.84, 5.91, 32.42], [-0.89, 5.91, 29.71], [-2.78, 3.94, 29.62], [-2.62, 4.01, 26.81], [-0.68, 5.91, 26.99], [-10.37, 3.94, 37.77], [-8.46, 5.91, 37.95], [-8.46, 5.91, 35.15], [-10.37, 3.94, 35.13], [-10.37, 3.93, 32.42], [-8.46, 5.91, 32.42], [-8.42, 5.91, 29.73], [-10.37, 3.92, 29.82], [-10.4, 3.92, 27.31], [-8.66, 5.91, 27.08], [-6.56, 7.88, 37.77], [-4.65, 1.96, 37.95], [-4.65, 1.96, 35.15], [-6.56, 7.88, 35.13], [-6.56, 7.88, 32.42], [-4.65, 1.96, 32.42], [-4.64, 1.96, 29.53], [-6.53, 7.88, 29.61], [-6.74, 7.79, 26.77], [-4.62, 1.96, 26.59], [-2.75, 7.88, 37.77], [-0.84, 1.96, 37.95], [-0.84, 1.96, 35.15], [-2.75, 7.88, 35.13], [-2.75, 7.88, 32.42], [-0.84, 1.96, 32.42], [-0.91, 1.96, 29.71], [-2.78, 7.87, 29.62], [-2.62, 7.81, 26.8], [-0.77, 1.96, 26.94], [-10.37, 7.88, 37.77], [-8.46, 1.96, 37.95], [-8.46, 1.96, 35.15], [-10.37, 7.88, 35.13], [-10.37, 7.88, 32.42], [-8.46, 1.96, 32.42], [-8.4, 1.96, 29.73], [-10.37, 0.01, 29.82], [-10.4, 0.01, 27.31], [-8.55, 1.97, 27.0]], "relaxed_positions_A": [[-3.63, 3.76, 6.85], [-3.62, 0.18, 6.85], [-5.39, 5.92, 7.12], [-2.64, 1.97, 7.59], [-5.49, 7.85, 7.64], [-5.49, 3.98, 7.63], [-3.11, 5.92, 7.62], [-0.37, 1.97, 7.89], [-1.65, 4.49, 8.71], [-1.65, 7.34, 8.71], [-4.63, 4.36, 9.4], [-4.63, 7.46, 9.4], [-3.18, 1.97, 9.66], [-0.36, 5.91, 10.18], [-2.81, 7.87, 10.34], [-2.81, 3.96, 10.34], [-5.33, 1.97, 10.45], [-2.52, 5.92, 11.04], [-1.1, 3.38, 11.38], [-1.1, 0.57, 11.38], [-3.96, 3.41, 12.01], [-3.96, 0.53, 12.01], [-5.39, 5.92, 12.34], [-2.49, 1.97, 12.94], [-5.71, 0.0, 13.04], [-5.71, 3.94, 13.04], [-3.22, 5.92, 13.14], [-0.33, 1.97, 13.74], [-1.76, 4.48, 14.06], [-1.76, 7.36, 14.06], [-4.61, 4.48, 14.72], [-4.61, 7.36, 14.72], [-3.18, 1.97, 15.05], [-0.36, 5.92, 15.64], [-2.86, 0.0, 15.75], [-2.86, 3.94, 15.75], [-5.35, 1.97, 15.85], [-2.53, 5.92, 16.45], [-1.1, 3.41, 16.77], [-1.1, 0.53, 16.77], [-3.96, 3.41, 17.43], [-3.96, 0.53, 17.43], [-5.39, 5.92, 17.75], [-2.49, 1.97, 18.35], [-5.71, 0.0, 18.46], [-5.71, 3.94, 18.46], [-3.22, 5.92, 18.56], [-0.33, 1.97, 19.16], [-1.76, 4.48, 19.48], [-1.76, 7.36, 19.48], [-4.53, 4.5, 20.07], [-4.53, 7.33, 20.07], [-3.13, 1.97, 20.51], [-0.35, 5.92, 21.08], [-2.85, 7.88, 21.13], [-2.85, 3.95, 21.13], [-5.35, 1.97, 21.3], [-2.54, 5.92, 21.85], [-0.88, 3.78, 21.97], [-0.88, 0.16, 21.97], [-3.92, 3.43, 22.85], [-3.93, 0.52, 22.84], [-5.3, 5.92, 23.2], [-2.77, 1.97, 24.11], [-5.76, 0.0, 23.64], [-5.76, 3.94, 23.64], [-3.16, 5.91, 23.9], [-0.54, 1.97, 23.8], [-2.14, 4.12, 24.81], [-2.15, 7.7, 24.81], [-9.34, 3.76, 6.85], [-9.34, 0.18, 6.85], [-11.1, 5.92, 7.12], [-8.35, 1.97, 7.59], [-11.21, 7.85, 7.64], [-11.21, 3.98, 7.63], [-8.82, 5.92, 7.62], [-6.08, 1.97, 7.89], [-7.37, 4.49, 8.71], [-7.36, 7.34, 8.71], [-10.35, 4.36, 9.4], [-10.34, 7.46, 9.4], [-8.9, 1.97, 9.66], [-6.07, 5.91, 10.18], [-8.53, 7.87, 10.34], [-8.53, 3.96, 10.34], [-11.05, 1.97, 10.45], [-8.23, 5.92, 11.04], [-6.82, 3.38, 11.38], [-6.82, 0.57, 11.38], [-9.67, 3.41, 12.01], [-9.67, 0.53, 12.01], [-11.1, 5.92, 12.34], [-8.21, 1.97, 12.94], [0.0, 0.0, 13.04], [0.0, 3.94, 13.04], [-8.94, 5.92, 13.14], [-6.04, 1.97, 13.74], [-7.47, 4.48, 14.06], [-7.47, 7.36, 14.06], [-10.33, 4.48, 14.72], [-10.33, 7.36, 14.72], [-8.9, 1.97, 15.05], [-6.08, 5.92, 15.64], [-8.57, 0.0, 15.75], [-8.57, 3.94, 15.75], [-11.07, 1.97, 15.85], [-8.25, 5.92, 16.45], [-6.82, 3.41, 16.77], [-6.82, 0.53, 16.77], [-9.67, 3.41, 17.43], [-9.67, 0.53, 17.43], [-11.1, 5.92, 17.75], [-8.21, 1.97, 18.35], [0.0, 0.0, 18.46], [0.0, 3.94, 18.46], [-8.94, 5.92, 18.56], [-6.04, 1.97, 19.16], [-7.47, 4.48, 19.48], [-7.47, 7.36, 19.48], [-10.26, 4.49, 20.11], [-10.26, 7.34, 20.11], [-8.93, 1.97, 20.62], [-6.09, 5.92, 21.0], [-8.58, 7.87, 21.2], [-8.58, 3.96, 21.2], [-11.14, 1.97, 21.33], [-8.29, 5.92, 21.92], [-6.63, 3.76, 21.88], [-6.63, 0.18, 21.88], [-9.6, 3.54, 23.14], [-9.6, 0.39, 23.14], [-11.08, 5.91, 23.51], [-8.32, 1.97, 24.16], [-0.19, -0.0, 23.82], [-0.19, 3.94, 23.82], [-8.78, 5.92, 24.01], [-6.2, 1.97, 23.69], [-7.36, 4.19, 24.86], [-7.36, 7.64, 24.86], [-6.57, 3.94, 37.83], [-4.66, 5.91, 38.01], [-4.66, 5.91, 35.21], [-6.56, 3.94, 35.19], [-6.56, 3.94, 32.48], [-4.66, 5.91, 32.48], [-4.66, 5.91, 29.61], [-6.54, 3.94, 29.66], [-6.73, 4.01, 26.78], [-4.67, 5.91, 26.66], [-2.76, 3.94, 37.83], [-0.85, 5.91, 38.01], [-0.85, 5.91, 35.21], [-2.75, 3.94, 35.19], [-2.75, 3.94, 32.48], [-0.85, 5.91, 32.48], [-0.89, 5.91, 29.77], [-2.77, 3.94, 29.68], [-2.62, 3.99, 26.82], [-0.71, 5.91, 27.03], [-10.38, 3.94, 37.83], [-8.47, 5.91, 38.01], [-8.47, 5.91, 35.21], [-10.37, 3.94, 35.19], [-10.37, 3.94, 32.48], [-8.47, 5.91, 32.48], [-8.43, 5.91, 29.79], [-10.38, 3.93, 29.87], [-10.4, 3.92, 27.34], [-8.65, 5.91, 27.1], [-6.57, 7.89, 37.83], [-4.66, 1.97, 38.01], [-4.66, 1.97, 35.21], [-6.56, 7.88, 35.19], [-6.56, 7.88, 32.48], [-4.66, 1.97, 32.48], [-4.65, 1.97, 29.59], [-6.54, 7.88, 29.66], [-6.73, 7.81, 26.78], [-4.63, 1.97, 26.62], [-2.76, 7.89, 37.83], [-0.85, 1.97, 38.01], [-0.85, 1.97, 35.21], [-2.75, 7.88, 35.19], [-2.75, 7.88, 32.48], [-0.85, 1.97, 32.48], [-0.91, 1.97, 29.77], [-2.77, 7.88, 29.68], [-2.62, 7.83, 26.81], [-0.77, 1.97, 26.99], [-10.38, 7.89, 37.83], [-8.47, 1.97, 38.01], [-8.47, 1.97, 35.21], [-10.37, 7.88, 35.19], [-10.37, 7.88, 32.48], [-8.47, 1.97, 32.48], [-8.41, 1.97, 29.78], [-10.38, 0.01, 29.87], [-10.4, 0.01, 27.34], [-8.57, 1.97, 27.03]], "largest_force_eV_per_A": 0.028}, "notes_on_the_results": {"warnings": ["ScAs has few states at its Fermi level, which its faces, strain or doping can therefore move, and it's calculated without spin–orbit coupling."]}, "run_times": ["structure search with the learned potential PET-MAD and D3 (200 atoms): 355 s on 16 vCPUs (AMD EPYC).", "r²SCAN+rVV10 potentials and edges of a bulk crystal in our DFT code (20 atoms): 13 s on 16 vCPUs (AMD EPYC).", "HSE06 band edges of a bulk crystal in our DFT code (20 atoms): 14 s on 60 vCPUs (AMD EPYC).", "r²SCAN+rVV10 relaxation of a slab in our DFT code, 3 runs (60 to 200 atoms): 63 to 778 s each on 16 vCPUs (AMD EPYC, Intel Xeon).", "r²SCAN+rVV10 single point of a slab in our DFT code (200 atoms): 513 s on 60 vCPUs (Intel Xeon).", "r²SCAN+rVV10 single point of a slab in our DFT code, 2 runs (60 to 140 atoms): 106 to 315 s each on 16 vCPUs (AMD EPYC)."]}